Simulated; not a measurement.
{"series": "Ordered monolayers: R = phenyl; bare ZrN(100); 3.82 molecules per nm²", "what_changes": "the head", "about": "These values are gathered from the members' own records, and the series may have further members that aren't given here. A pair of members is compared in the methods that have both. The methods disagree on it if two put it in opposite orders, each by more than any stated margin, and it's otherwise too close to tell if one is within that margin. Signs are counted likewise. A percentage is null where the mean size is within the margin. Agreement between methods doesn't show that they're right.", "quantities": [{"quantity": "the energy of the equation, per molecule, in eV", "methods_and_checks": ["Plane-wave PAW DFT in VASP 6.6.1, at 0 K with no vibrations. rev-vdW-DF2 relaxed the structures, and r²SCAN+rVV10, optB88-vdW and BEEF-vdW are single points on those. This slab is thin: with four more planes, one layer's change of work function went from 0.13 to 0.28 eV, and the energy moved by at most 0.05 eV (4%). These calculations missed our marks against measured monolayers, as their changes of work function are off by 69 to 87%, mostly too negative, and their energies are unchecked. A second, harder search of 55 random layers found a packing over 0.1 eV lower for 3 of them, by up to 0.3 eV (16%). It moved their changes of work function, which depend strongly on the packing, by about 0.14 eV (12%) on average, and by up to 1.6 eV."], "members": [{"member": "R–COOH → RCOO* + ½ H₂", "rev-vdW-DF2": -3.26, "r²SCAN+rVV10": -3.54, "optB88-vdW": -3.57, "BEEF-vdW": -3.1}, {"member": "R–NH₂ → RNH₂*", "rev-vdW-DF2": -1.21, "r²SCAN+rVV10": -1.37, "optB88-vdW": -1.4, "BEEF-vdW": -0.75}, {"member": "R–PO(OH)₂ → RPO₃H* + ½ H₂", "rev-vdW-DF2": -4.16, "r²SCAN+rVV10": -4.51, "optB88-vdW": -4.53, "BEEF-vdW": -3.78}, {"member": "R–SH → RS* + ½ H₂", "rev-vdW-DF2": -2.21, "r²SCAN+rVV10": -2.45, "optB88-vdW": -2.45, "BEEF-vdW": -1.84}], "agreement": {"margin": 0.1, "all methods": {"on_each_member's_sign": {"agree": 4, "disagree": 0}, "on_each_pair's_order": {"agree": 6, "disagree": 0}}, "r²SCAN+rVV10 against rev-vdW-DF2": {"on_each_member's_sign": {"agree": 4, "disagree": 0}, "on_each_pair's_order": {"agree": 6, "disagree": 0}, "mean_difference": -0.258, "mean_absolute_difference_as_percent_of_the_mean_size": 9.5, "mean_absolute_difference_in_changes_between_members_as_percent_of_their_mean_size": 6.2}, "optB88-vdW against rev-vdW-DF2": {"on_each_member's_sign": {"agree": 4, "disagree": 0}, "on_each_pair's_order": {"agree": 6, "disagree": 0}, "mean_difference": -0.278, "mean_absolute_difference_as_percent_of_the_mean_size": 10.2, "mean_absolute_difference_in_changes_between_members_as_percent_of_their_mean_size": 6.2}, "BEEF-vdW against rev-vdW-DF2": {"on_each_member's_sign": {"agree": 4, "disagree": 0}, "on_each_pair's_order": {"agree": 6, "disagree": 0}, "mean_difference": 0.342, "mean_absolute_difference_as_percent_of_the_mean_size": 12.6, "mean_absolute_difference_in_changes_between_members_as_percent_of_their_mean_size": 9.2}}}, {"quantity": "the change of work function, in eV", "methods_and_checks": ["Plane-wave PAW DFT in VASP 6.6.1, at 0 K with no vibrations. rev-vdW-DF2 relaxed the structures, and r²SCAN+rVV10, optB88-vdW and BEEF-vdW are single points on those. This slab is thin: with four more planes, one layer's change of work function went from 0.13 to 0.28 eV, and the energy moved by at most 0.05 eV (4%). These calculations missed our marks against measured monolayers, as their changes of work function are off by 69 to 87%, mostly too negative, and their energies are unchecked. A second, harder search of 55 random layers found a packing over 0.1 eV lower for 3 of them, by up to 0.3 eV (16%). It moved their changes of work function, which depend strongly on the packing, by about 0.14 eV (12%) on average, and by up to 1.6 eV."], "members": [{"member": "R–COOH → RCOO* + ½ H₂", "rev-vdW-DF2": -0.07, "r²SCAN+rVV10": 0.06, "optB88-vdW": -0.01, "BEEF-vdW": 0.03}, {"member": "R–NH₂ → RNH₂*", "rev-vdW-DF2": -0.51, "r²SCAN+rVV10": -0.35, "optB88-vdW": -0.45, "BEEF-vdW": -0.46}, {"member": "R–PO(OH)₂ → RPO₃H* + ½ H₂", "rev-vdW-DF2": -0.02, "r²SCAN+rVV10": 0.11, "optB88-vdW": 0.03, "BEEF-vdW": 0.08}, {"member": "R–SH → RS* + ½ H₂", "rev-vdW-DF2": 0.96, "r²SCAN+rVV10": 1.13, "optB88-vdW": 1.01, "BEEF-vdW": 1.05}], "agreement": {"margin": 0.3, "all methods": {"on_each_member's_sign": {"agree": 2, "disagree": 0, "too_close_to_tell": 2}, "on_each_pair's_order": {"agree": 5, "disagree": 0, "too_close_to_tell": 1}}, "r²SCAN+rVV10 against rev-vdW-DF2": {"on_each_member's_sign": {"agree": 2, "disagree": 0, "too_close_to_tell": 2}, "on_each_pair's_order": {"agree": 5, "disagree": 0, "too_close_to_tell": 1}, "mean_difference": 0.147, "mean_absolute_difference_as_percent_of_the_mean_size": 37.8, "mean_absolute_difference_in_changes_between_members_as_percent_of_their_mean_size": 3.4}, "optB88-vdW against rev-vdW-DF2": {"on_each_member's_sign": {"agree": 2, "disagree": 0, "too_close_to_tell": 2}, "on_each_pair's_order": {"agree": 5, "disagree": 0, "too_close_to_tell": 1}, "mean_difference": 0.055, "mean_absolute_difference_as_percent_of_the_mean_size": 14.1, "mean_absolute_difference_in_changes_between_members_as_percent_of_their_mean_size": 0.9}, "BEEF-vdW against rev-vdW-DF2": {"on_each_member's_sign": {"agree": 2, "disagree": 0, "too_close_to_tell": 2}, "on_each_pair's_order": {"agree": 5, "disagree": 0, "too_close_to_tell": 1}, "mean_difference": 0.085, "mean_absolute_difference_as_percent_of_the_mean_size": 21.8, "mean_absolute_difference_in_changes_between_members_as_percent_of_their_mean_size": 3.6}}}]}